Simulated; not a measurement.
{"formula": "Sr2MnN3", "space_group": "P-1", "property": "effective masses", "method": {"name": "r²SCAN without spin–orbit coupling or phonons, as the bare bands' conductivity masses, averaged over each edge's carriers at 300 K", "program": "The DFT code and BoltzTraP2 26.3.1", "known_error": "We have no test on magnets, whose masses depend strongly on the functional."}, "notes": ["A carrier's mass is the harmonic mean over directions.", "The distance to the next band is the least at one k-point, among the states within 0.1 eV of the edge.", "The moments are held in their order, which a real crystal may have lost at 300 K. Another order, even of nearly the same energy, can halve or double a heavy mass.", "Coordinates of k are in the reciprocal axes of the conventional cell.", "The remaining notes are on the crystal's structure and ground state.", "r²SCAN can choose the wrong magnetic order, or give one to a crystal that really has none."], "caution": "Some of these results are doubtful; see the notes after them.", "values": {"electron_mass_mₑ": 2.2, "electron_masses_by_direction_mₑ": {"at 17° from the normal to the ac plane": 1.1, "at 10° from a": 3.4, "at 5° from the normal to the ab plane": 6.2}, "electron_density_of_states_mass_mₑ": 3.9, "effective_density_of_conduction_states_at_300_K_per_cm3": 2e+20, "conduction_bottom_at": "zone-boundary point k = (0, 0.5, 0.5)", "distance_to_the_next_conduction_band_of_its_spin_eV": 0.08, "hole_mass_mₑ": 2.2, "hole_masses_by_direction_mₑ": {"at 9° from a": 1.4, "at 39° from the normal to the ab plane": 2.7, "at 30° from the normal to the ac plane": 3.9}, "hole_density_of_states_mass_mₑ": 5.5, "effective_density_of_valence_states_at_300_K_per_cm3": 3.2e+20, "valence_top_at": "zone-boundary point k = (0, 0.5, 0)", "distance_to_the_next_valence_band_of_its_spin_eV": 0.87}, "structure": {"cell": {"a": 5.662, "b": 5.952, "c": 6.641, "alpha": 73.13, "beta": 68.42, "gamma": 64.2}, "sites": [["Sr", "2i", 0.0807, 0.1885, 0.1619], ["Sr", "2i", 0.3418, 0.5566, 0.301], ["Mn", "2i", 0.3632, 0.0587, 0.6805], ["N", "2i", 0.1488, 0.3604, 0.7368], ["N", "2i", 0.3054, 0.9285, 0.4904], ["N", "2i", 0.3846, 0.8373, 0.9109]], "relaxed_in": "r²SCAN", "starting_structure": "a guess, made by putting other elements into another crystal's structure, and relaxing or resizing it with learned potentials"}, "ground_state": {"method": "r²SCAN", "program": "dft", "energy_above_hull_meV_per_atom": 0, "magnetic_order": "antiferromagnetic"}, "notes_on_the_results": {"notes": ["The gap of these bands, 0.58 eV, is well under HSE06's, 1.74, but HSE06 can overstate the gaps of such compounds, so either may be the nearer.", "The real crystal may be a metal, without these band edges.", "The remaining notes are on the crystal's structure and ground state.", "Without a U, the gap in r²SCAN of a compound with moments on an open d shell can be several times too narrow."]}, "run_times": {"this_property": ["r²SCAN single point with band energies, 5 runs (12 atoms, 224 k-points, spin-polarised): from 35 s (bands at 162 k-points) to 46 s (bands at 287 k-points) on 16 vCPUs (AMD EPYC), summing to 3.3 min.", "BoltzTraP2, band interpolation and Boltzmann transport (12 atoms, 6 bands, 689 irreducible k-points): 12 s on 4 vCPUs (Intel Xeon).", "Together these used 54 vCPU-minutes."]}}